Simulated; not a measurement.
{"material": "P4/mmm CoPt(001) on Pm-3m RbGeI₃(100)", "family": "metals on semiconductors and insulators", "design": {"substrate": "RbGeI3", "film": "CoPt", "fit": 1}, "method": "One abrupt interface between two stoichiometric slabs in vacuum, at 0 K, with the film strained to the substrate. Indices are on the axes of each space group's standard setting. Each crystal was relaxed beforehand in r²SCAN+rVV10 in VASP. The learned potential PET-MAD ranked its faces and endings, and with D3 chose the arrangement, and but for magnetic metals and some other magnets set the film's thinning and inner displacements and each slab's far face, which DFT holds as they are. r²SCAN+rVV10 in our DFT code (PAW, 480 eV, dipole correction) relaxed up to 6 Å on each side of the interface, and the same atoms of each slab alone, for up to three pairs of endings. The values are those of the pair with the highest work of separation less the cost of its two cuts, which is the potential's less what the bare slabs gain in DFT. Band edges are those of the unstrained bulk crystals in HSE06, plus any spin–orbit shift from r²SCAN in VASP, lined up by the atoms' potentials in each slab's middle, and followed to the interface along any field there.", "check_against_measurements": {"summary": "The barriers were compared with published measurements on 249 pairs, whatever face was measured and with a pair's two barriers related by its measured gap, and were 0.45 eV off for electrons and 0.53 for holes (root mean square), with the largest misses on wide gaps. Their differences between two substrates under one metal beat predicting none, though for electrons only narrowly without the gaps of over 5 eV, but those between two metals on one substrate didn't: they were 0.44 eV off against 0.38, though 70% of those measured at 0.2 eV or more had the right sign. The works were compared with those of 62 pairs, mostly from liquid drops on ceramics or glass and then raised by 28% (the median by which the solid metals' calculated surface energies exceed their liquids' measured surface tensions), and were 0.76 J/m² too high on average, most of all on nitrides, SiC and diamond, and their differences were worse than predicting none (1.04 against 0.54 J/m²). The dipole is unchecked. Where two metals' barriers were calculated to differ by 0.65 eV or more, the measured difference was typically a third of that, so a ranking of metals is the calculation's, and may not hold in real contacts. The 25 electron barriers that were calculated at 0.6 eV or less, with 1.5 eV or more for holes, were 0.5 eV too low on average. About a fifth of the library was added after this comparison: most of its magnets, ordered alloys and semimetals, every crystal of over 24 atoms, and those with Pr, Nd or a noble gas. Eleven electron barriers with those metals, seven of them Cr's, were then 0.77 eV off, or 0.43 without Cr on BN, which was 2.2 eV too low. Three more were stopped unfinished.", "properties": {"electron barrier": {"bar": "missed, with an error in a change of substrate of 0.63 eV, against a bar of 0.40 and 1.31 for predicting no change", "least_change_taken_as_resolved": "0.65 eV"}, "hole barrier": {"bar": "missed, with an error in a change of substrate of 0.80 eV, against a bar of 0.40 and 1.71 for predicting no change", "least_change_taken_as_resolved": "0.8 eV"}}, "failed": {"a barrier's change between two metals on one substrate": "an error of 0.44 eV, against a bar of 0.40 and 0.38 for predicting no change", "work of separation": "an error in a change of 1.04 J/m², against a bar of 0.45 and 0.54 for predicting no change"}}, "warnings": ["Nothing tests how far the two crystals would react in time, or whether this interface could be grown. Other faces, endings or oxygen contents can give very different values."], "caution": "Some of these results are doubtful; see the notes after them.", "substrate": {"formula": "RbGeI3", "space_group": "Pm-3m", "lattice_lengths_A": [5.826, 5.826, 5.826], "face": "(100)", "cells_in_the_ending": 2, "outer_planes_before_relaxing": "GeI₂, Rb₂I₂ at 2.9 Å", "on_the_relaxed_bare_face": "each element's outermost atom lies at a depth of 0.0 Å for I, 0.1 Å for Ge and 3.3 Å for Rb", "hse06_gap_eV": 0.36, "r2scan_rvv10_gap_without_spin_orbit_coupling_eV": 0.33, "spin_orbit_coupling_included": true, "bare_ionisation_energy_eV": 5.17, "bare_electron_affinity_eV": 4.82}, "film": {"formula": "CoPt", "space_group": "P4/mmm", "lattice_lengths_A": [2.672, 2.672, 3.711], "face": "(001)", "cells_in_the_ending": 1, "outer_planes_before_relaxing": "Co, Pt at 1.9 Å", "on_the_relaxed_bare_face": "each element's outermost atom lies at a depth of 0.0 Å for Co and 1.9 Å for Pt", "note": "The lattice lengths are the unstrained crystal's, and the bare levels the strained film's.", "bare_work_function_eV": 4.54}, "fit": "10 cells of CoPt(001) on 2 of RbGeI₃(100), with [120] along [001], in 67.9 Å² and 120 atoms; the film is strained by −2.5% and −2.5% in the plane and +2.7% along its normal", "values": {"electron_barrier_eV": 0.06, "hole_barrier_eV": 0.29, "work_of_separation_J_per_m2": 1.25, "shortest_distance_across_A": 2.3, "interface_dipole_eV": -0.34}, "standard_errors": {"electron_barrier_eV": 0.2, "hole_barrier_eV": 0.2, "interface_dipole_eV": 0.2}, "definitions": {"electron_barrier_eV": "The substrate's conduction edge less the Fermi level.", "hole_barrier_eV": "The Fermi level less the substrate's valence edge.", "work_of_separation_J_per_m2": "The energy to part the interface into two relaxed slabs, with the film still strained.", "shortest_distance_across_A": "The shortest distance between an atom of the substrate and one of the film.", "interface_dipole_eV": "How far joining raises the film's levels against the substrate's, from where a common vacuum level puts them.", "standard_errors": "Rough allowances for tied endings, a field in a slab, charge in r²SCAN's bands or a semimetal's gap on the k-mesh. They aren't statistical, and leave out the method's own error."}, "search": ["the learned potential PET-MAD, with D3's dispersion, relaxed 32 placings of 2 pairs of endings, and has a work of separation of 1.85 J/m² for this one", "RbGeI₃(100) is made neutral by a partly filled outer plane, and ends, before relaxing and in 2 cells of its face, in GeI₂, Rb₂I₂ at 2.9 Å", "CoPt ends, before relaxing and in one cell of its face, in Co, Pt at 1.9 Å", "the potential has no spin, and was given Ni in place of Co", "in the search, ferromagnetic CoPt kept its bulk's structure throughout"], "other_endings": ["in the same DFT with CoPt ending in Pt, Co at 1.9 Å, which ranks 0.17 J/m² behind: electron barrier 0.61 eV, hole barrier −0.25 eV, dipole −0.21 eV and work of separation 1.05 J/m², with a bare work function of 5.22 eV for CoPt and Pt–Ge nearest across (its joined cell's furthest atom, of I, moved 5.20 Å; less sure, for charge in r²SCAN's own bands, a negative barrier, a rearranged joined cell, a rearranged bare slab, the start of a reaction or of mixing and a slab that may have changed form)"], "bonding": "shortest distance across 2.30 Å (Co–Ge, the film's atom first); contacts within 1.17 times their covalent radii and 0.7 Å of both atoms' shortest: Co–Ge 5.9 per nm² at 2.30–2.49 Å, Co–I 10.3 per nm² at 2.53–2.80 Å", "structure": {"cell_A": [[0.0, 5.826, 0.0], [-11.652, 0.0, 0.0], [0.0, 0.0, 51.2]], "symbols": "Ge I I Rb I Rb I Ge I I Ge I I Rb I Rb I Ge I I Ge I I Rb I Rb I Ge I I Ge I I Rb I Rb I Ge I I Pt Co Pt Co Pt Co Pt Co Pt Co Pt Co Pt Co Pt Co Pt Co Pt Co Pt Co Pt Co Pt Co Pt Co Pt Co Pt Co Pt Co Pt Co Pt Co Pt Co Pt Co Pt Co Pt Co Pt Co Pt Co Pt Co Pt Co Pt Co Pt Co Pt Co Pt Co Pt Co Pt Co Pt Co Pt Co Pt Co Pt Co Pt Co Pt Co Pt Co", "substrate_atoms": 40, "positions_from_the_learned_potential_A": [[-2.77, 2.74, 6.71], [-0.13, 2.45, 7.14], [-3.67, 0.19, 6.52], [-11.45, 5.5, 9.67], [-3.43, 3.05, 9.4], [-5.93, 0.08, 9.84], [-8.54, 2.95, 9.49], [-2.91, 2.91, 12.43], [0.0, 2.91, 12.43], [-2.91, 0.0, 12.43], [-8.74, 2.91, 12.43], [-5.83, 2.91, 12.43], [-8.74, 0.0, 12.43], [0.0, 0.0, 15.34], [-2.91, 2.91, 15.34], [-5.83, 0.0, 15.34], [-8.74, 2.91, 15.34], [-2.91, 2.91, 18.25], [0.0, 2.91, 18.25], [-2.91, 0.0, 18.25], [-8.74, 2.91, 18.25], [-5.83, 2.91, 18.25], [-8.74, 0.0, 18.25], [0.0, 0.0, 21.17], [-2.91, 2.91, 21.17], [-5.83, 0.0, 21.17], [-8.74, 2.91, 21.17], [-2.91, 2.91, 24.08], [0.0, 2.91, 24.08], [-2.91, 0.0, 24.08], [-8.74, 2.91, 24.08], [-5.83, 2.91, 24.08], [-8.74, 0.0, 24.08], [-0.37, 0.05, 26.55], [-2.85, 2.98, 27.03], [-5.8, 5.76, 26.53], [-8.28, 2.75, 27.2], [-8.15, 2.53, 29.99], [-3.57, 0.14, 29.62], [-9.79, 5.61, 29.38], [-8.23, 2.48, 44.68], [-7.65, 0.74, 42.77], [-8.23, 2.48, 40.86], [-7.65, 0.74, 38.96], [-8.23, 2.48, 37.05], [-7.65, 0.74, 35.14], [-8.23, 2.48, 33.24], [-7.65, 0.74, 31.33], [-10.56, 3.65, 44.68], [-9.98, 1.9, 42.77], [-10.56, 3.65, 40.86], [-9.98, 1.9, 38.96], [-10.56, 3.65, 37.05], [-9.98, 1.9, 35.14], [-10.56, 3.65, 33.24], [-9.98, 1.9, 31.33], [-9.39, 0.15, 44.68], [-8.81, 4.23, 42.77], [-9.39, 0.15, 40.86], [-8.81, 4.23, 38.96], [-9.39, 0.15, 37.05], [-8.81, 4.23, 35.14], [-9.39, 0.15, 33.24], [-8.81, 4.23, 31.33], [-2.4, 2.48, 44.68], [-1.82, 0.74, 42.77], [-2.4, 2.48, 40.86], [-1.82, 0.74, 38.96], [-2.4, 2.48, 37.05], [-1.82, 0.74, 35.14], [-2.4, 2.48, 33.24], [-1.82, 0.74, 31.33], [-1.24, 4.81, 44.68], [-0.65, 3.07, 42.77], [-1.24, 4.81, 40.86], [-0.65, 3.07, 38.96], [-1.24, 4.81, 37.05], [-0.65, 3.07, 35.14], [-1.24, 4.81, 33.24], [-0.65, 3.07, 31.33], [-0.07, 1.32, 44.68], [-11.14, 5.4, 42.77], [-0.07, 1.32, 40.86], [-11.14, 5.4, 38.96], [-0.07, 1.32, 37.05], [-11.14, 5.4, 35.14], [-0.07, 1.32, 33.24], [-11.14, 5.4, 31.33], [-4.73, 3.65, 44.68], [-4.15, 1.9, 42.77], [-4.73, 3.65, 40.86], [-4.15, 1.9, 38.96], [-4.73, 3.65, 37.05], [-4.15, 1.9, 35.14], [-4.73, 3.65, 33.24], [-4.15, 1.9, 31.33], [-3.57, 0.15, 44.68], [-2.98, 4.23, 42.77], [-3.57, 0.15, 40.86], [-2.98, 4.23, 38.96], [-3.57, 0.15, 37.05], [-2.98, 4.23, 35.14], [-3.57, 0.15, 33.24], [-2.98, 4.23, 31.33], [-7.06, 4.81, 44.68], [-6.48, 3.07, 42.77], [-7.06, 4.81, 40.86], [-6.48, 3.07, 38.96], [-7.06, 4.81, 37.05], [-6.48, 3.07, 35.14], [-7.06, 4.81, 33.24], [-6.48, 3.07, 31.33], [-5.9, 1.32, 44.68], [-5.32, 5.4, 42.77], [-5.9, 1.32, 40.86], [-5.32, 5.4, 38.96], [-5.9, 1.32, 37.05], [-5.32, 5.4, 35.14], [-5.9, 1.32, 33.24], [-5.32, 5.4, 31.33]], "relaxed_positions_A": [[-2.77, 2.74, 6.71], [-0.13, 2.45, 7.14], [-3.67, 0.19, 6.52], [-11.45, 5.5, 9.67], [-3.43, 3.05, 9.4], [-5.93, 0.08, 9.84], [-8.54, 2.95, 9.49], [-2.91, 2.91, 12.43], [0.0, 2.91, 12.43], [-2.91, 0.0, 12.43], [-8.74, 2.91, 12.43], [-5.83, 2.91, 12.43], [-8.74, 0.0, 12.43], [0.0, 0.0, 15.34], [-2.91, 2.91, 15.34], [-5.83, 0.0, 15.34], [-8.74, 2.91, 15.34], [-2.91, 2.91, 18.25], [0.0, 2.91, 18.25], [-2.91, 0.0, 18.25], [-8.74, 2.91, 18.25], [-5.83, 2.91, 18.25], [-8.74, 0.0, 18.25], [0.0, 0.0, 21.17], [-2.91, 2.91, 21.17], [-5.83, 0.0, 21.17], [-8.74, 2.91, 21.17], [-2.91, 2.91, 24.08], [0.0, 2.91, 24.08], [-2.91, 0.0, 24.08], [-8.74, 2.91, 24.08], [-5.83, 2.91, 24.08], [-8.74, 0.0, 24.08], [-0.36, 0.05, 26.5], [-2.86, 2.97, 26.97], [-5.89, 5.77, 26.6], [-8.43, 2.84, 27.07], [-8.02, 2.58, 29.97], [-3.52, 0.12, 29.49], [-9.93, 5.75, 29.32], [-8.22, 2.48, 44.69], [-7.64, 0.73, 42.79], [-8.22, 2.48, 40.88], [-7.64, 0.73, 38.97], [-8.22, 2.48, 37.07], [-7.64, 0.74, 35.15], [-8.23, 2.47, 33.2], [-7.55, 0.65, 31.33], [-10.56, 3.64, 44.69], [-9.97, 1.89, 42.79], [-10.56, 3.64, 40.88], [-9.97, 1.89, 38.97], [-10.56, 3.64, 37.07], [-9.97, 1.9, 35.16], [-10.55, 3.65, 33.23], [-10.02, 1.91, 31.29], [-9.39, 0.14, 44.69], [-8.81, 4.22, 42.79], [-9.39, 0.14, 40.88], [-8.81, 4.22, 38.97], [-9.39, 0.14, 37.07], [-8.81, 4.2, 35.16], [-9.39, 0.15, 33.24], [-8.85, 4.29, 31.33], [-2.4, 2.48, 44.69], [-1.82, 0.73, 42.79], [-2.4, 2.48, 40.88], [-1.82, 0.73, 38.97], [-2.4, 2.48, 37.07], [-1.81, 0.72, 35.18], [-2.4, 2.46, 33.28], [-1.78, 0.77, 31.39], [-1.23, 4.81, 44.69], [-0.65, 3.06, 42.79], [-1.23, 4.81, 40.88], [-0.65, 3.06, 38.97], [-1.23, 4.81, 37.07], [-0.64, 3.05, 35.17], [-1.25, 4.8, 33.28], [-0.68, 3.03, 31.41], [-0.07, 1.31, 44.69], [-11.14, 5.39, 42.79], [-0.07, 1.31, 40.88], [-11.14, 5.39, 38.97], [-0.07, 1.31, 37.07], [-11.12, 5.4, 35.16], [-0.06, 1.31, 33.25], [-11.3, 5.32, 31.39], [-4.73, 3.64, 44.69], [-4.15, 1.89, 42.79], [-4.73, 3.64, 40.88], [-4.15, 1.89, 38.97], [-4.73, 3.64, 37.07], [-4.14, 1.9, 35.18], [-4.71, 3.66, 33.31], [-4.14, 1.94, 31.39], [-3.56, 0.14, 44.69], [-2.98, 4.22, 42.79], [-3.56, 0.14, 40.88], [-2.98, 4.22, 38.97], [-3.56, 0.14, 37.07], [-2.98, 4.22, 35.19], [-3.56, 0.15, 33.3], [-2.96, 4.16, 31.38], [-7.06, 4.81, 44.69], [-6.48, 3.06, 42.79], [-7.06, 4.81, 40.88], [-6.48, 3.06, 38.97], [-7.06, 4.81, 37.07], [-6.5, 3.05, 35.15], [-7.06, 4.81, 33.27], [-6.29, 3.12, 31.38], [-5.89, 1.31, 44.69], [-5.31, 5.39, 42.79], [-5.89, 1.31, 40.88], [-5.31, 5.39, 38.97], [-5.89, 1.31, 37.07], [-5.32, 5.39, 35.18], [-5.88, 1.31, 33.27], [-5.34, 5.37, 31.38]], "largest_force_eV_per_A": 0.04}, "notes_on_the_results": {"known_limit": "Against measurements of liquid metals on crystals with a gap, this method's works of separation did worse than predicting no change. They are those of ideal, clean faces, and can be many times the measured ones, above all on diamond, SiC and nitrides. ", "warnings": ["RbGeI₃'s bare levels, and so the dipole, are those of its partly filled plane, and may be far from a real surface's. So may the line-up, where the crystals hardly bond.", "The Fermi level has reached r²SCAN's own conduction band, whose carriers hold it back, so the barriers are less sure. The edges are read just behind the relaxed atoms.", "The joined cell has rearranged, moving an atom of I in RbGeI₃ by 3.6 Å, and another search could end elsewhere.", "The crystals have begun to react or mix, and the values include that. These atoms have lost at least half of their shortest bonds to their own crystal, and are bonded to the other: 1 I of RbGeI₃ (from Ge to Co).", "Alone, the slab of RbGeI₃ has rearranged, moving an atom of I by 2.8 Å. Its bare levels are that slab's, and the work is measured against it.", "In the joined cell, through much of the slab of RbGeI₃, some distances between neighbours have changed by about 0.3 Å beyond any strain, so it may no longer have the structure that is named."]}, "run_times": ["structure search with the learned potential PET-MAD and D3 (120 atoms): 287 s on 16 vCPUs (AMD EPYC).", "r²SCAN+rVV10 potentials and edges of a bulk crystal in our DFT code (5 atoms): 12 s on 16 vCPUs (Intel Xeon).", "HSE06 band edges of a bulk crystal in our DFT code (5 atoms): 18 s on 16 vCPUs (AMD EPYC).", "r²SCAN+rVV10 relaxation of a slab in our DFT code, 5 runs (40 to 120 atoms): 53 to 3,021 s each on 16 vCPUs (AMD EPYC).", "r²SCAN+rVV10 single point of a slab in our DFT code, 2 runs (120 atoms): 885 to 1,566 s each on 60 vCPUs (Intel Xeon).", "r²SCAN+rVV10 single point of a slab in our DFT code, 3 runs (40 to 80 atoms): 86 to 222 s each on 16 vCPUs (AMD EPYC)."]}